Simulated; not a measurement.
{"reaction": "BBr2OH + H2O → BBr(OH)2 + HBr", "what": "Protolysis in the gas: the OH of H2O takes the place of Br on B, and that leaves with its H.", "about": "One reaction of two uncharged molecules in the gas. The first is a precursor for atomic layer or chemical vapour deposition, a fragment of one or the product of its earlier exchanges, and the other a co-reactant, etchant, by-product or radical that it may meet. Such reactions run where doses overlap, and are only analogues of those on a surface. The reaction was listed by rule, so the same pair may react faster in another way, and its molecules may never have been made. Each is taken as a monomer, though some, such as BH3 and many of Al's, dimerise. Formulas show which atoms are joined, and no multiple bonds.", "method": {"program": "PySCF 2.15.1, in Gaussian basis sets with density fitting. Elements beyond Kr have scalar-relativistic core potentials, and lighter ones no relativity.", "search": "The learned potential OrbMol-v2 searched each molecule's shapes, conformers and spins. It sought the path from random guesses with the bonds half made, and by drawing the free molecules together, and followed each saddle down on both sides. Isomers of one complex are taken to interconvert freely.", "structures": "The lowest few forms of each molecule and the lowest path's saddles were relaxed in ωB97X-D3(BJ), in def2-TZVP with def2-SVP on C and H. So were that path's intermediates, and the reactants' complex and the deepest one where the potential binds them by over 34 kJ/mol, in one whole spin. That functional also gave the harmonic vibrations (by finite differences), the dipoles, the Mayer bond orders and the Hirshfeld charges, whose free atoms are spherical, spin-restricted Hartree–Fock ones.", "energies": "Single points on those structures in def2-TZVPD, with no counterpoise correction. ωB97M-V is the main method, and each molecule has the spin that is lowest in it. Open shells are unrestricted, and so is a singlet saddle, pair's complex or molecule with a partly filled d shell, where ωB97X-D3(BJ) finds that lower. Those states were tested for stability only in that functional, from which the others start. The d⁰ molecules of Cr, Ru and Os were tested too, unless a doubt says otherwise, but are taken as open shells only where all four functionals prefer that by 8 kJ/mol or more, since exact exchange favours it. Other singlet molecules are restricted and untested. r²SCAN has no exact exchange, and usually puts barriers too low. Spin–orbit coupling is left out, but for the levels of free O, OH and halogen atoms, which are from separate first-order PBE0 runs in our DFT code.", "CCSD(T)": "On restricted Hartree–Fock orbitals with a frozen core, in def2-TZVPP, plus MP2's change on going to def2-QZVPP. It isn't extrapolated to a complete basis. Transition metals' outer s and p shells, and the d shells of Ga to Br and In to I, are correlated in these valence bases with no counterpoise correction, which overbinds their saddles and complexes (by up to 26 kJ/mol, or 39%, in a few tests in MP2).", "thermal_terms": "Ideal gases at 1 bar, of rigid rotors with unscaled harmonic vibrations, each in one conformer. The entropy of modes under about 100 cm⁻¹ is damped by Grimme's formula. All the methods share these terms.", "rates": "Transition-state theory from the free reactants over each saddle, with Eckart's tunnelling. That is in series with their meeting, as hard spheres 5 Å across, and with the products' parting, by detailed balance with such a meeting (or for a single product, with its falling apart at kT/h). They're forward rates, in the limit of high pressure, with any complex in a steady state. An error of 10 kJ/mol changes one eightfold at 300 °C. The shared entropies' error can be tenfold too, and isn't in the spread."}, "known_errors": ["Against measurements on small molecules, ωB97M-V missed three of our five marks. Its reaction enthalpies are off by 7 kJ/mol on average (8%) in 27 cases with no transition metal, which passed, and by 20 (24%) in 14 with one, which missed. Its 16 rates of abstraction are off threefold on average, which passed. Its 12 other rates are off twentyfold, and their changes between like cases by 106%, which missed. The worst are its only two of transition metals: Ti(NMe2)4 with NH3 is ten million times too slow, for no known reason, and Fe(CO)4 with H2, which changes spin, 20,000 times too fast. Its 20 activation energies are off by 7 kJ/mol (42%), which missed. In that order CCSD(T), which lacks that Ti case, is off by 6%, 16%, elevenfold, eightfold and 21%. Four more cases have no calculated rate. Nearly all the rates are of silanes and germanes, and none is of Mo, W, Ru, Rh or Ir, nor of an exchange between centres, a silylation, an addition to an oxo or a transfer of O.", "In 47 random cases with a rate, most of them small, a separate search from other random starts gave one over ten times higher in 1 (2%), by 300,000 times, and over ten times lower in 2.", "DFT refines only the potential's lowest saddle for a stage, unless that fails. "], "molecules": {"BBr2OH": {"spin": "singlet", "reacting_bonds": ["B–Br 1.92 Å, order 1.28"], "charges_e": ["B +0.18"], "dipole_D": 1.79, "symmetry_number": 1}, "H2O": {"spin": "singlet", "reacting_bonds": ["H–O 0.96 Å, order 1.00"], "dipole_D": 2.05, "symmetry_number": 2}, "BBr(OH)2": {"spin": "singlet", "reacting_bonds": ["B–O 1.35 Å, order 1.50"], "charges_e": ["B +0.26"], "dipole_D": 0.91, "symmetry_number": 2}, "HBr": {"spin": "singlet", "reacting_bonds": ["H–Br 1.42 Å, order 0.99"], "dipole_D": 0.95, "symmetry_number": 1}}, "reaction_enthalpy_at_298_K_kJ_mol": {"ωB97M-V": -65.3, "PW6B95-D3(BJ)": -64.1, "PBE0-D3(BJ)": -60.2, "r²SCAN-D4": -64.6, "CCSD(T)": -60.6, "range": "5.1 kJ/mol, 8% of their mean size", "signs": "agree"}, "of_which_zero_point_kJ_mol": -2.2, "reaction_entropy_at_298_K_J_mol_K": -15.2, "ωB97M-V_reaction_free_energy_at_1_bar_kJ_mol": {"100 °C": -59.7, "200 °C": -58.2, "300 °C": -56.7, "400 °C": -55.3}, "paths": [{"whole_spin": "singlet", "tries": 264, "path": "The lowest found. A lower one may exist.", "stages": [{"saddle_between": "the reactants' complex and the products' complex, by descents in DFT", "imaginary_mode_cm-1": "685i", "enthalpy_over_the_free_reactants_at_298_K_kJ_mol": {"ωB97M-V": 26.4, "PW6B95-D3(BJ)": 28.5, "PBE0-D3(BJ)": 19.3, "r²SCAN-D4": 13.9, "CCSD(T)": 35.8, "range": "21.9 kJ/mol, 88% of their mean size", "signs": "agree"}, "of_which_zero_point_kJ_mol": 0.5, "entropy_at_298_K_J_mol_K": -152.2, "parting": ["B–Br 2.54 Å, order 0.50", "H–O 1.13 Å, order 0.55"], "forming": ["B–O 1.50 Å, order 0.96", "H–Br 1.80 Å, order 0.44"], "charge_on_the_first_reactants_atoms_e": -0.23, "structure_Å": "O 0.00 0.00 0.00; H 0.92 -0.28 -0.10; B -0.84 -0.97 0.41; Br -0.51 -2.85 0.18; Br -1.24 -0.72 2.91; O -2.28 -0.54 0.36; H -2.32 -0.53 1.49; H -2.32 0.38 0.05"}], "lowest_complexes_found": [{"what": "the reactants' complex", "enthalpy_over_the_free_reactants_at_298_K_kJ_mol": {"ωB97M-V": -34.0, "PW6B95-D3(BJ)": -32.3, "PBE0-D3(BJ)": -36.0, "r²SCAN-D4": -36.5, "range": "4.2 kJ/mol, 12% of their mean size", "signs": "agree"}, "entropy_at_298_K_J_mol_K": -119.5, "parting": ["B–Br 1.94 Å, order 1.20", "H–O 0.97 Å, order 0.97"], "forming": ["B–O 3.41 Å, order 0.00", "H–Br 2.80 Å, order 0.03"], "charge_on_the_first_reactants_atoms_e": -0.11}]}], "rates": {"°C": [100, 200, 300, 400], "log10_rate_constant_cm3_per_molecule_and_s": {"ωB97M-V": [-17.9, -17.0, -16.4, -15.9], "PW6B95-D3(BJ)": [-18.2, -17.3, -16.6, -16.1], "PBE0-D3(BJ)": [-16.9, -16.3, -15.8, -15.4], "r²SCAN-D4": [-16.2, -15.7, -15.3, -15.0], "CCSD(T)": [-19.2, -18.1, -17.3, -16.7], "range": [3.0, 2.4, 2.0, 1.7]}, "ωB97M-V_log10_chance_per_collision": [-8.7, -7.8, -7.2, -6.8], "ωB97M-V_limited_at_300_°C_by": "a saddle", "ωB97M-V_tunnelling_factor_at_the_highest_saddle": [1.4, 1.2, 1.1, 1.1]}, "run_times": ["search over shapes, conformers and spins, with the learned potential OrbMol-v2, 4 runs (2 to 6 atoms): 13 to 18 s each on 4 vCPUs (AMD EPYC, Intel Xeon).", "ωB97X-D3(BJ) relaxations and vibrations, and single points in four functionals, in PySCF, 2 runs (5 to 6 atoms): 85 to 137 s each on 8 vCPUs (AMD EPYC, Intel Xeon).", "ωB97X-D3(BJ) relaxations and vibrations, and single points in four functionals, in PySCF, 2 runs (2 to 3 atoms): 10 to 18 s each on 4 vCPUs (AMD EPYC).", "search for a reaction's path, with the learned potential OrbMol-v2, 2 runs (8 atoms): 169 to 274 s each on 16 vCPUs (AMD EPYC).", "ωB97X-D3(BJ) saddle search and vibrations, and single points in four functionals, in PySCF (8 atoms): 839 s on 8 vCPUs (Intel Xeon).", "ωB97X-D3(BJ) relaxation of a complex, its vibrations, and single points in four functionals, in PySCF (8 atoms): 325 s on 8 vCPUs (AMD EPYC).", "CCSD(T) in a triple-zeta basis, and MP2 in that and a quadruple-zeta one, in PySCF (8 atoms): 688 s on 16 vCPUs (AMD EPYC).", "CCSD(T) in a triple-zeta basis, and MP2 in that and a quadruple-zeta one, in PySCF, 2 runs (5 to 6 atoms): 100 to 143 s each on 8 vCPUs (AMD EPYC).", "CCSD(T) in a triple-zeta basis, and MP2 in that and a quadruple-zeta one, in PySCF, 2 runs (2 to 3 atoms): 5 to 6 s each on 4 vCPUs (AMD EPYC)."]}